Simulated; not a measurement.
{"material": "I4/mcm CoSn₂(110) on P-4m2 HgCdTe₂(001) [zincblende (100)]", "family": "metals on semiconductors and insulators", "design": {"substrate": "HgCdTe2", "film": "CoSn2", "fit": 1}, "method": "One abrupt interface between two stoichiometric slabs in vacuum, at 0 K, with the film strained to the substrate. Indices are on the axes of each space group's standard setting. Each crystal was relaxed beforehand in r²SCAN+rVV10 in VASP. The learned potential PET-MAD ranked its faces and endings, and with D3 chose the arrangement, and but for magnetic metals and some other magnets set the film's thinning and inner displacements and each slab's far face, which DFT holds as they are. r²SCAN+rVV10 in our DFT code (PAW, 480 eV, dipole correction) relaxed up to 6 Å on each side of the interface, and the same atoms of each slab alone, for up to three pairs of endings. The values are those of the pair with the highest work of separation less the cost of its two cuts, which is the potential's less what the bare slabs gain in DFT. Band edges are those of the unstrained bulk crystals in HSE06, plus any spin–orbit shift from r²SCAN in VASP, lined up by the atoms' potentials in each slab's middle, and followed to the interface along any field there.", "check_against_measurements": {"summary": "The barriers were compared with published measurements on 249 pairs, whatever face was measured and with a pair's two barriers related by its measured gap, and were 0.45 eV off for electrons and 0.53 for holes (root mean square), with the largest misses on wide gaps. Their differences between two substrates under one metal beat predicting none, though for electrons only narrowly without the gaps of over 5 eV, but those between two metals on one substrate didn't: they were 0.44 eV off against 0.38, though 70% of those measured at 0.2 eV or more had the right sign. The works were compared with those of 62 pairs, mostly from liquid drops on ceramics or glass and then raised by 28% (the median by which the solid metals' calculated surface energies exceed their liquids' measured surface tensions), and were 0.76 J/m² too high on average, most of all on nitrides, SiC and diamond, and their differences were worse than predicting none (1.04 against 0.54 J/m²). The dipole is unchecked. Where two metals' barriers were calculated to differ by 0.65 eV or more, the measured difference was typically a third of that, so a ranking of metals is the calculation's, and may not hold in real contacts. The 25 electron barriers that were calculated at 0.6 eV or less, with 1.5 eV or more for holes, were 0.5 eV too low on average. About a fifth of the library was added after this comparison: most of its magnets, ordered alloys and semimetals, every crystal of over 24 atoms, and those with Pr, Nd or a noble gas. Eleven electron barriers with those metals, seven of them Cr's, were then 0.77 eV off, or 0.43 without Cr on BN, which was 2.2 eV too low. Three more were stopped unfinished.", "properties": {"electron barrier": {"bar": "missed, with an error in a change of substrate of 0.63 eV, against a bar of 0.40 and 1.31 for predicting no change", "least_change_taken_as_resolved": "0.65 eV"}, "hole barrier": {"bar": "missed, with an error in a change of substrate of 0.80 eV, against a bar of 0.40 and 1.71 for predicting no change", "least_change_taken_as_resolved": "0.8 eV"}}, "failed": {"a barrier's change between two metals on one substrate": "an error of 0.44 eV, against a bar of 0.40 and 0.38 for predicting no change", "work of separation": "an error in a change of 1.04 J/m², against a bar of 0.45 and 0.54 for predicting no change"}}, "warnings": ["Spin–orbit coupling may close or invert HgCdTe₂'s gap, which these edges don't allow for, so they may be out by a few tenths of an eV.", "Under this face, HgCdTe₂'s ordered cell has planes with unlike shares of Hg and Cd, where a random alloy's are alike. So its bare levels and the values belong to this ordering and ending, and needn't be the alloy's.", "HgCdTe₂ is a small ordered cell, which stands for a crystal whose mixed atoms are usually disordered. Its gap and band edges may differ from a random one's by a few tenths of an eV.", "Nothing tests how far the two crystals would react in time, or whether this interface could be grown. Other faces, endings or oxygen contents can give very different values."], "caution": "Some of these results are doubtful; see the notes after them.", "substrate": {"formula": "HgCdTe2", "space_group": "P-4m2", "lattice_lengths_A": [4.609, 4.609, 6.555], "face": "(001)", "cells_in_the_ending": 2, "outer_planes_before_relaxing": "Hg, Te₂ at 1.6 Å", "on_the_relaxed_bare_face": "each element's outermost atom lies at a depth of 0.0 Å for Hg, 0.1 Å for Te and 1.8 Å for Cd", "hse06_gap_eV": 0.43, "r2scan_rvv10_gap_without_spin_orbit_coupling_eV": 0.29, "spin_orbit_coupling_included": true, "bare_ionisation_energy_eV": 5.08, "bare_electron_affinity_eV": 4.64}, "film": {"formula": "CoSn2", "space_group": "I4/mcm", "lattice_lengths_A": [6.29, 6.29, 5.416], "face": "(110)", "cells_in_the_ending": 1, "outer_planes_before_relaxing": "Sn, Co₂ at 0.7 Å, Sn at 1.5 Å, Sn₂ at 3.0 Å", "on_the_relaxed_bare_face": "each element's outermost atom lies at a depth of 0.0 Å for Sn and 0.9 Å for Co", "note": "The lattice lengths are the unstrained crystal's, and the bare levels the strained film's.", "bare_work_function_eV": 4.45}, "fit": "5 cells of CoSn₂(110) on 6 of HgCdTe₂(001), with [1-10] along [010], in 127.5 Å² and 186 atoms; the film is strained by +3.6% and +2.1% in the plane and −1.4% along its normal", "values": {"electron_barrier_eV": -0.27, "hole_barrier_eV": 0.7, "work_of_separation_J_per_m2": 0.7, "shortest_distance_across_A": 2.62, "interface_dipole_eV": 0.07}, "standard_errors": {"electron_barrier_eV": 0.27, "hole_barrier_eV": 0.27, "interface_dipole_eV": 0.27}, "definitions": {"electron_barrier_eV": "The substrate's conduction edge less the Fermi level.", "hole_barrier_eV": "The Fermi level less the substrate's valence edge.", "work_of_separation_J_per_m2": "The energy to part the interface into two relaxed slabs, with the film still strained.", "shortest_distance_across_A": "The shortest distance between an atom of the substrate and one of the film.", "interface_dipole_eV": "How far joining raises the film's levels against the substrate's, from where a common vacuum level puts them.", "standard_errors": "Rough allowances for tied endings, a field in a slab, charge in r²SCAN's bands or a semimetal's gap on the k-mesh. They aren't statistical, and leave out the method's own error."}, "search": ["the learned potential PET-MAD, with D3's dispersion, relaxed 30 placings of 3 pairs of endings, and has a work of separation of 0.74 J/m² for this one", "HgCdTe₂(001) is made neutral by a partly filled outer plane, and ends, before relaxing and in 2 cells of its face, in Hg, Te₂ at 1.6 Å", "CoSn₂ ends, before relaxing and in one cell of its face, in Sn, Co₂ at 0.7 Å, Sn at 1.5 Å, Sn₂ at 3.0 Å", "HgCdTe₂'s indices are on its ordered cell's axes, and its (001) is the (100) face of its parent zincblende"], "other_endings": ["in the same DFT with CoSn₂ ending in Sn, Sn at 1.5 Å, Co₂ at 2.2 Å, Sn at 3.0 Å (the cut goes through a plane of Sn₂, and leaves it partly filled, with Sn), which ranks 0.21 J/m² behind: electron barrier −0.04 eV, hole barrier 0.47 eV, dipole −0.15 eV and work of separation 0.42 J/m², with a bare work function of 4.46 eV for CoSn₂ and Sn–Hg nearest across (its joined cell's furthest atom, of Hg, moved 1.82 Å; less sure, for charge in r²SCAN's own bands, a negative barrier, a rearranged joined cell and a rearranged bare slab)", "in the same DFT with CoSn₂ ending in Sn₂, Sn at 1.5 Å, Co₂ at 2.2 Å, Sn at 3.0 Å, which ranks 0.30 J/m² behind: electron barrier 0.22 eV, hole barrier 0.21 eV, dipole −0.31 eV and work of separation 0.38 J/m², with a bare work function of 4.56 eV for CoSn₂ and Sn–Hg nearest across (its joined cell's furthest atom, of Hg, moved 1.39 Å; less sure, for charge in r²SCAN's own bands, a rearranged joined cell and a rearranged bare slab)"], "bonding": "shortest distance across 2.62 Å (Co–Te, the film's atom first); contacts within 1.17 times their covalent radii and 0.7 Å of both atoms' shortest: Co–Te 6.3 per nm² at 2.62–2.69 Å, Co–Hg 3.1 per nm² at 2.69–2.83 Å, Sn–Hg 0.8 per nm² at 3.16 Å, Sn–Te 1.6 per nm² at 3.20–3.21 Å", "structure": {"cell_A": [[0.0, 9.218, 0.0], [-13.827, -4.609, 0.0], [0.0, 0.0, 50.4]], "symbols": "Hg Te Te Cd Cd Te Te Hg Hg Te Te Cd Cd Te Te Hg Hg Te Te Cd Cd Te Te Hg Hg Te Te Cd Cd Te Te Hg Hg Te Te Cd Cd Te Te Hg Hg Te Te Cd Cd Te Te Hg Hg Te Te Cd Cd Te Te Hg Hg Te Te Cd Cd Te Te Hg Hg Te Te Cd Cd Te Te Hg Hg Te Te Cd Cd Te Te Hg Hg Te Te Cd Cd Te Te Hg Hg Te Te Cd Cd Te Te Hg Sn Sn Sn Co Co Sn Sn Sn Sn Co Co Sn Sn Sn Sn Co Co Sn Sn Sn Sn Co Co Sn Sn Sn Sn Co Co Sn Sn Sn Sn Co Co Sn Sn Sn Sn Co Co Sn Sn Sn Sn Co Co Sn Sn Sn Sn Co Co Sn Sn Sn Sn Co Co Sn Sn Sn Sn Co Co Sn Sn Sn Sn Co Co Sn Sn Sn Sn Co Co Sn Sn Sn Sn Co Co Sn Sn Sn Sn Co Co Sn", "substrate_atoms": 96, "positions_from_the_learned_potential_A": [[-9.22, 0.0, 6.96], [-9.22, -2.63, 7.07], [-9.22, 2.63, 7.08], [-6.91, 2.3, 8.77], [-6.92, 6.9, 8.77], [-6.9, 4.6, 10.4], [-11.53, 4.6, 10.4], [-9.22, -0.0, 12.05], [-9.22, 4.61, 12.05], [-9.22, -2.3, 13.7], [-9.22, 2.3, 13.7], [-6.91, 2.3, 15.33], [-6.91, 6.91, 15.33], [-6.91, 4.61, 16.96], [-11.52, 4.61, 16.96], [-9.22, -0.0, 18.6], [-9.22, 4.61, 18.6], [-9.22, -2.3, 20.25], [-9.22, 2.3, 20.25], [-6.91, 2.3, 21.88], [-6.91, 6.91, 21.88], [-6.91, 4.61, 23.51], [-11.52, 4.61, 23.51], [-9.22, -0.0, 25.16], [-9.22, 4.61, 25.16], [-9.36, -2.3, 26.87], [-9.24, 2.32, 26.84], [-6.85, 2.3, 28.32], [-6.97, -2.32, 28.32], [-6.57, 4.61, 30.0], [-12.2, 4.65, 30.01], [-9.36, 4.52, 30.06], [-13.83, -4.61, 6.96], [-13.82, 1.98, 7.07], [-0.0, 2.63, 7.08], [-11.52, -2.31, 8.77], [-11.52, 2.3, 8.77], [-11.51, -0.01, 10.4], [-2.32, 4.6, 10.4], [0.0, 0.0, 12.05], [0.0, 4.61, 12.05], [-0.0, 6.91, 13.7], [0.0, 2.3, 13.7], [-11.52, -2.3, 15.33], [-11.52, 2.3, 15.33], [-11.52, -0.0, 16.96], [-2.3, 4.61, 16.96], [0.0, 0.0, 18.6], [0.0, 4.61, 18.6], [-0.0, 6.91, 20.25], [0.0, 2.3, 20.25], [-11.52, -2.3, 21.88], [-11.52, 2.3, 21.88], [-11.52, -0.0, 23.51], [-2.3, 4.61, 23.51], [0.0, 0.0, 25.16], [0.0, 4.61, 25.16], [-13.81, 2.25, 26.85], [-0.0, 2.31, 26.78], [-11.63, -2.01, 28.59], [-11.54, 2.27, 28.52], [-10.75, 0.24, 30.38], [-2.9, 4.83, 30.36], [-13.74, -0.95, 30.32], [-4.61, 4.61, 6.96], [-4.61, 1.98, 7.07], [-4.61, 7.24, 7.08], [-2.3, 6.91, 8.77], [-2.31, 2.3, 8.77], [-2.29, -0.01, 10.4], [-6.93, -0.01, 10.4], [-4.61, 4.61, 12.05], [-4.61, 0.0, 12.05], [-4.61, 2.3, 13.7], [-4.61, 6.91, 13.7], [-2.3, 6.91, 15.33], [-2.3, 2.3, 15.33], [-2.3, -0.0, 16.96], [-6.91, 0.0, 16.96], [-4.61, 4.61, 18.6], [-4.61, 0.0, 18.6], [-4.61, 2.3, 20.25], [-4.61, 6.91, 20.25], [-2.3, 6.91, 21.88], [-2.3, 2.3, 21.88], [-2.3, -0.0, 23.51], [-6.91, 0.0, 23.51], [-4.61, 4.61, 25.16], [-4.61, 0.0, 25.16], [-4.46, 2.31, 26.87], [-4.57, 6.93, 26.83], [-2.27, 6.9, 28.49], [-2.18, 2.56, 28.59], [-1.48, 0.02, 30.01], [-7.11, -0.01, 30.01], [-4.33, -0.02, 30.06], [-8.21, 3.85, 43.44], [-8.21, 0.67, 43.44], [-8.21, -2.35, 42.09], [-6.83, 4.56, 41.19], [-9.59, 4.56, 41.19], [-8.21, 2.26, 40.59], [-8.21, -0.83, 39.09], [-8.21, 5.35, 39.09], [-8.21, 2.26, 37.62], [-9.59, 4.56, 36.91], [-6.82, 4.56, 36.91], [-8.21, -2.34, 36.13], [-8.16, 3.82, 34.78], [-8.21, 0.72, 34.77], [-8.14, -2.34, 33.15], [-6.75, 4.58, 32.6], [-9.56, 4.59, 32.79], [-8.32, 2.29, 32.0], [-5.44, -0.76, 43.44], [-5.44, 5.28, 43.44], [-5.44, 2.26, 42.09], [-4.06, -0.05, 41.19], [-6.83, -0.05, 41.19], [-5.44, 6.87, 40.59], [-5.44, 3.78, 39.09], [-5.44, 0.74, 39.09], [-5.44, 6.87, 37.62], [-6.82, -0.05, 36.91], [-4.06, -0.05, 36.91], [-5.44, 2.27, 36.13], [-5.5, -0.79, 34.78], [-5.44, 5.33, 34.77], [-5.51, 2.27, 33.15], [-4.1, -0.02, 32.78], [-6.91, -0.04, 32.6], [-5.33, 6.89, 31.98], [-2.68, 3.85, 43.44], [-2.68, 0.67, 43.44], [-2.68, 6.87, 42.09], [-1.29, 4.56, 41.19], [-4.06, 4.56, 41.19], [-2.68, 2.26, 40.59], [-2.68, -0.83, 39.09], [-2.68, 5.35, 39.09], [-2.68, 2.26, 37.62], [-4.06, 4.56, 36.91], [-1.29, 4.56, 36.91], [-2.66, 6.86, 36.18], [-2.66, 3.83, 34.78], [-2.65, 0.7, 34.81], [-2.59, 6.92, 33.24], [-1.35, 4.53, 32.51], [-3.98, 4.68, 32.72], [-2.74, 2.18, 32.1], [-13.74, 3.85, 43.44], [-13.74, 0.67, 43.44], [-13.74, -2.35, 42.09], [-12.36, 4.56, 41.19], [-1.3, -0.05, 41.19], [-13.74, 2.26, 40.59], [-13.74, -0.83, 39.09], [-13.74, -3.87, 39.09], [-13.74, 2.26, 37.62], [-1.29, -0.05, 36.91], [-12.36, 4.56, 36.91], [-13.74, -2.36, 36.15], [-13.74, 3.77, 34.7], [-13.74, 0.68, 34.67], [-13.73, -2.41, 33.17], [-12.34, 4.52, 32.61], [-1.32, -0.09, 32.6], [-13.73, 2.16, 31.73], [-10.97, -0.76, 43.44], [-10.97, 5.28, 43.44], [-10.97, 2.26, 42.09], [-9.59, -0.05, 41.19], [-12.36, -0.05, 41.19], [-10.97, -2.35, 40.59], [-10.97, 3.78, 39.09], [-10.98, 0.74, 39.09], [-10.97, -2.35, 37.62], [-12.36, -0.05, 36.91], [-9.59, -0.05, 36.91], [-10.98, 2.26, 36.18], [-10.99, -0.79, 34.77], [-11.0, 5.31, 34.8], [-11.06, 2.32, 33.25], [-9.66, 0.1, 32.74], [-12.29, -0.1, 32.54], [-10.9, -2.43, 32.07]], "relaxed_positions_A": [[-9.22, 0.0, 6.96], [-9.22, -2.63, 7.07], [-9.22, 2.63, 7.08], [-6.91, 2.3, 8.77], [-6.92, 6.9, 8.77], [-6.9, 4.6, 10.4], [-11.53, 4.6, 10.4], [-9.22, 0.0, 12.05], [-9.22, 4.61, 12.05], [-9.22, -2.3, 13.7], [-9.22, 2.3, 13.7], [-6.91, 2.3, 15.33], [-6.91, 6.91, 15.33], [-6.91, 4.61, 16.96], [-11.52, 4.61, 16.96], [-9.22, 0.0, 18.6], [-9.22, 4.61, 18.6], [-9.22, -2.3, 20.25], [-9.22, 2.3, 20.25], [-6.91, 2.3, 21.88], [-6.91, 6.91, 21.88], [-6.91, 4.61, 23.51], [-11.52, 4.61, 23.51], [-9.22, 0.0, 25.16], [-9.22, 4.61, 25.16], [-9.33, -2.3, 26.83], [-9.28, 2.32, 26.8], [-6.89, 2.29, 28.29], [-6.94, -2.33, 28.3], [-6.51, 4.58, 29.96], [-12.13, 4.68, 29.98], [-9.3, 4.65, 30.14], [-13.83, -4.61, 6.96], [-13.82, 1.98, 7.07], [-0.0, 2.63, 7.08], [-11.52, -2.31, 8.77], [-11.52, 2.3, 8.77], [-11.51, -0.01, 10.4], [-2.32, 4.6, 10.4], [0.0, 0.0, 12.05], [0.0, 4.61, 12.05], [0.0, 6.91, 13.7], [0.0, 2.3, 13.7], [-11.52, -2.3, 15.33], [-11.52, 2.3, 15.33], [-11.52, 0.0, 16.96], [-2.3, 4.61, 16.96], [0.0, 0.0, 18.6], [0.0, 4.61, 18.6], [0.0, 6.91, 20.25], [0.0, 2.3, 20.25], [-11.52, -2.3, 21.88], [-11.52, 2.3, 21.88], [-11.52, 0.0, 23.51], [-2.3, 4.61, 23.51], [0.0, 0.0, 25.16], [0.0, 4.61, 25.16], [-13.82, 2.26, 26.81], [-0.0, 2.31, 26.75], [-11.64, -1.99, 28.57], [-11.57, 2.26, 28.52], [-10.75, 0.21, 30.37], [-2.91, 4.81, 30.35], [-13.75, -0.88, 30.32], [-4.61, 4.61, 6.96], [-4.61, 1.98, 7.07], [-4.61, 7.24, 7.08], [-2.3, 6.91, 8.77], [-2.31, 2.3, 8.77], [-2.29, -0.01, 10.4], [-6.93, -0.01, 10.4], [-4.61, 4.61, 12.05], [-4.61, 0.0, 12.05], [-4.61, 2.3, 13.7], [-4.61, 6.91, 13.7], [-2.3, 6.91, 15.33], [-2.3, 2.3, 15.33], [-2.3, 0.0, 16.96], [-6.91, 0.0, 16.96], [-4.61, 4.61, 18.6], [-4.61, 0.0, 18.6], [-4.61, 2.3, 20.25], [-4.61, 6.91, 20.25], [-2.3, 6.91, 21.88], [-2.3, 2.3, 21.88], [-2.3, 0.0, 23.51], [-6.91, 0.0, 23.51], [-4.61, 4.61, 25.16], [-4.61, 0.0, 25.16], [-4.49, 2.3, 26.83], [-4.55, 6.93, 26.8], [-2.26, 6.9, 28.5], [-2.19, 2.57, 28.57], [-1.53, 0.06, 29.98], [-7.15, -0.02, 29.97], [-4.37, 0.02, 30.12], [-8.21, 3.86, 43.46], [-8.21, 0.68, 43.47], [-8.21, -2.34, 42.11], [-6.83, 4.58, 41.21], [-9.59, 4.58, 41.21], [-8.21, 2.27, 40.62], [-8.21, -0.81, 39.11], [-8.21, 5.36, 39.11], [-8.21, 2.27, 37.65], [-9.59, 4.58, 36.94], [-6.83, 4.58, 36.93], [-8.2, -2.33, 36.15], [-8.16, 3.84, 34.8], [-8.22, 0.71, 34.79], [-8.12, -2.32, 33.16], [-6.75, 4.61, 32.6], [-9.55, 4.57, 32.81], [-8.35, 2.28, 32.02], [-5.44, -0.75, 43.46], [-5.44, 5.29, 43.47], [-5.44, 2.27, 42.11], [-4.06, -0.03, 41.21], [-6.83, -0.03, 41.21], [-5.44, 6.88, 40.62], [-5.45, 3.79, 39.11], [-5.45, 0.75, 39.11], [-5.44, 6.88, 37.65], [-6.83, -0.03, 36.94], [-4.06, -0.03, 36.93], [-5.46, 2.28, 36.14], [-5.49, -0.77, 34.79], [-5.43, 5.31, 34.78], [-5.53, 2.28, 33.15], [-4.1, -0.05, 32.8], [-6.91, 0.01, 32.61], [-5.31, 6.88, 32.01], [-2.68, 3.86, 43.46], [-2.68, 0.68, 43.47], [-2.68, 6.88, 42.11], [-1.3, 4.58, 41.21], [-4.06, 4.58, 41.21], [-2.68, 2.27, 40.62], [-2.68, -0.81, 39.11], [-2.68, 5.36, 39.11], [-2.68, 2.27, 37.65], [-4.06, 4.58, 36.94], [-1.3, 4.58, 36.93], [-2.66, 6.87, 36.19], [-2.65, 3.84, 34.82], [-2.66, 0.67, 34.83], [-2.59, 6.92, 33.24], [-1.37, 4.57, 32.56], [-3.97, 4.6, 32.75], [-2.76, 2.18, 32.19], [-13.74, 3.86, 43.46], [-13.74, 0.68, 43.47], [-13.74, -2.34, 42.11], [-12.36, 4.58, 41.21], [-1.3, -0.03, 41.21], [-13.74, 2.27, 40.62], [-13.74, -0.81, 39.11], [-13.74, -3.86, 39.11], [-13.74, 2.27, 37.65], [-1.3, -0.03, 36.94], [-12.36, 4.58, 36.93], [-13.74, -2.33, 36.14], [-13.74, 3.81, 34.71], [-13.74, 0.71, 34.68], [-13.74, -2.37, 33.13], [-12.32, 4.57, 32.59], [-1.34, -0.05, 32.6], [-13.74, 2.22, 31.7], [-10.97, -0.75, 43.46], [-10.97, 5.29, 43.47], [-10.97, 2.27, 42.11], [-9.59, -0.03, 41.21], [-12.36, -0.03, 41.21], [-10.97, -2.34, 40.62], [-10.98, 3.79, 39.11], [-10.98, 0.75, 39.11], [-10.97, -2.34, 37.65], [-12.36, -0.03, 36.94], [-9.59, -0.03, 36.93], [-11.0, 2.27, 36.19], [-11.01, -0.76, 34.82], [-10.99, 5.29, 34.83], [-11.07, 2.32, 33.24], [-9.68, 0.01, 32.76], [-12.27, -0.02, 32.57], [-10.88, -2.42, 32.19]], "largest_force_eV_per_A": 0.024}, "notes_on_the_results": {"known_limit": "Against measurements of liquid metals on crystals with a gap, this method's works of separation did worse than predicting no change. They are those of ideal, clean faces, and can be many times the measured ones, above all on diamond, SiC and nitrides. ", "warnings": ["HgCdTe₂'s bare levels, and so the dipole, are those of its partly filled plane, and may be far from a real surface's. So may the line-up, where the crystals hardly bond.", "The Fermi level has reached r²SCAN's own conduction band, whose carriers hold it back, so the barriers are less sure. The edges are read just behind the relaxed atoms.", "A negative barrier's size isn't reliable, since the edges were corrected after the charge had settled, and the k-mesh misses the band's extremum. It means that there is little or no barrier, and that the other is about the gap.", "The joined cell has rearranged, moving an atom of Hg in HgCdTe₂ by 1.6 Å, and another search could end elsewhere.", "Alone, the slab of HgCdTe₂ has rearranged, moving an atom of Hg by 1.5 Å, much as in the joined cell. Its bare levels are that slab's, and the work is measured against it."]}, "run_times": ["structure search with the learned potential PET-MAD and D3 (186 atoms): 431 s on 16 vCPUs (AMD EPYC).", "r²SCAN+rVV10 potentials and edges of a bulk crystal in our DFT code (4 atoms): 4 s on 16 vCPUs (AMD EPYC).", "HSE06 band edges of a bulk crystal in our DFT code (4 atoms): 8 s on 16 vCPUs (AMD EPYC).", "r²SCAN+rVV10 relaxation of a slab in our DFT code, 7 runs (90 to 186 atoms): 52 to 1,938 s each on 16 vCPUs (AMD EPYC, Intel Xeon).", "r²SCAN+rVV10 single point of a slab in our DFT code, 3 runs (186 atoms): 563 to 682 s each on 60 vCPUs (Intel Xeon).", "r²SCAN+rVV10 single point of a slab in our DFT code, 4 runs (90 to 96 atoms): 57 to 172 s each on 16 vCPUs (AMD EPYC, Intel Xeon)."]}